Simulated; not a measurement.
{"material": "amorphous Ge₁₂Sb₇Te₈₁", "family": "chalcogenide glasses", "design": {"Ge": 12, "As": 0, "Sb": 7, "Si": 0, "Ga": 0, "chalcogens": {"Te": 100}}, "nominal_atomic_percent": {"Ge": 12, "Sb": 7, "Te": 81.0}, "method": "One small cell of this glass, which a learned potential quenched from the melt. r²SCAN-D3 in the DFT code relaxed the atoms without spin, in a cell whose volume the potential had set, and HSE06 was run on the result. A gap lies between a cell's highest filled and lowest empty levels at Γ. The gap without tail states leaves about four orbitals per hundred atoms out of each band. The formation energy is from the elements' crystals, with no correction. The quench is many orders of magnitude faster than any real melt's, and the glass has no hydrogen or pores, so a deposited film may be denser or lighter. This composition may crystallise or unmix when it is really melted. In tests r²SCAN-D3 lowered the potential's resting cells by 20 to 75 meV/atom, so the potential's structures are approximate.", "check_against_measurements": "None of these values has been checked against measurements.", "atoms_in_the_cell": {"Ge": 10, "Sb": 6, "Te": 66}, "shows_crystalline_order": false, "formation_energy_ev_per_atom": 0.066, "r2scan_gap_ev": 0.404, "r2scan_gap_without_tail_states_ev": 0.91, "hse06_gap_ev": 0.613, "hse06_gap_without_tail_states_ev": 1.221, "relaxation": {"converged": true, "steps": 32, "energy_change_ev": -2.856, "largest_force_left_ev_per_angstrom": 0.04}, "structure_from_the_learned_potential": {"cubic_cell_side_angstrom": 14.286, "positions_angstrom": {"Ge": [[4.915, 9.952, 6.813], [0.866, 4.713, 5.306], [10.913, 4.424, 12.692], [0.993, 8.907, 6.541], [8.089, 2.208, 5.783], [14.135, 1.689, 2.944], [7.901, 12.749, 6.908], [0.07, 13.152, 1.29], [13.731, 1.937, 13.261], [3.376, 3.871, 7.776]], "Sb": [[6.262, 2.873, 12.314], [2.487, 4.621, 13.4], [2.256, 11.417, 4.034], [6.08, 6.459, 14.125], [2.177, 12.484, 8.083], [10.153, 2.214, 9.846]], "Te": [[2.572, 10.827, 12.154], [12.775, 9.037, 8.978], [5.765, 14.065, 2.9], [14.225, 10.514, 1.626], [6.488, 11.312, 8.929], [8.318, 0.279, 2.002], [5.851, 3.564, 8.577], [3.421, 4.344, 5.213], [2.935, 8.176, 1.067], [11.966, 6.183, 4.201], [9.439, 0.25, 4.627], [0.107, 11.479, 5.878], [10.282, 11.346, 11.318], [12.977, 0.127, 9.566], [2.743, 1.331, 10.617], [0.262, 3.359, 11.162], [10.452, 5.913, 0.508], [4.76, 5.396, 11.642], [5.461, 7.252, 6.991], [8.852, 7.799, 3.24], [6.09, 11.022, 2.92], [8.719, 9.141, 8.459], [0.469, 13.808, 13.08], [0.044, 5.885, 7.537], [6.923, 7.12, 9.303], [4.069, 12.72, 5.835], [11.894, 10.438, 3.134], [3.661, 5.286, 1.69], [6.889, 10.299, 13.092], [3.112, 8.73, 4.758], [9.924, 10.298, 1.168], [5.992, 1.261, 7.021], [0.071, 3.511, 1.015], [1.879, 1.722, 7.977], [8.61, 6.0, 5.467], [4.781, 2.525, 2.092], [7.1, 4.036, 4.147], [10.364, 11.794, 7.578], [4.805, 9.277, 11.514], [1.293, 7.273, 13.331], [12.873, 5.636, 11.432], [11.566, 8.861, 11.484], [10.854, 7.497, 7.573], [8.339, 7.704, 12.807], [8.145, 0.27, 10.067], [8.884, 4.524, 11.014], [11.046, 4.121, 2.573], [7.384, 4.0, 0.362], [3.938, 1.704, 13.748], [0.301, 6.361, 3.339], [3.278, 11.164, 0.521], [4.457, 13.365, 9.811], [11.106, 1.821, 13.168], [2.34, 5.891, 9.095], [12.224, 0.036, 2.255], [1.96, 0.125, 2.684], [2.668, 9.695, 8.587], [11.721, 14.162, 7.042], [13.752, 2.486, 5.382], [6.185, 8.009, 2.63], [14.074, 11.926, 9.992], [10.952, 12.338, 13.805], [9.8, 3.486, 7.278], [7.917, 0.218, 12.953], [5.574, 12.947, 13.46], [7.54, 10.579, 5.248]]}}, "structure_relaxed_by_dft": {"cubic_cell_side_angstrom": 14.286, "positions_angstrom": {"Ge": [[5.165, 9.996, 6.939], [0.794, 4.761, 5.408], [10.971, 4.337, 12.777], [1.223, 8.666, 6.447], [8.034, 2.845, 5.902], [14.257, 1.495, 2.836], [7.561, 12.9, 6.266], [14.27, 12.859, 1.34], [13.664, 1.799, 13.36], [3.217, 3.903, 7.951]], "Sb": [[6.197, 2.893, 12.611], [2.458, 4.64, 13.383], [2.562, 11.135, 3.988], [6.221, 6.444, 0.063], [2.059, 12.595, 7.847], [10.034, 2.27, 9.778]], "Te": [[2.602, 10.312, 11.659], [12.98, 9.517, 8.852], [6.109, 14.144, 3.116], [14.023, 10.241, 1.376], [6.767, 11.666, 8.625], [8.563, 0.523, 2.165], [5.516, 3.431, 9.033], [3.392, 4.687, 5.465], [3.137, 8.411, 0.894], [11.703, 5.673, 4.301], [9.916, 1.503, 4.516], [0.204, 11.095, 5.576], [9.988, 10.656, 11.507], [12.104, 13.65, 9.916], [2.544, 1.079, 10.624], [14.186, 2.78, 10.984], [10.767, 6.061, 0.443], [4.744, 5.374, 11.749], [5.724, 7.437, 7.718], [9.083, 7.729, 3.05], [6.027, 11.257, 2.732], [9.144, 9.821, 7.968], [0.352, 13.699, 13.155], [13.951, 5.403, 7.735], [7.813, 7.793, 9.465], [4.065, 12.679, 5.823], [11.969, 10.149, 3.122], [3.472, 5.255, 1.69], [6.566, 10.32, 13.243], [3.592, 8.62, 4.947], [9.708, 10.739, 1.517], [6.336, 1.315, 7.233], [14.27, 3.445, 1.03], [1.725, 1.723, 8.031], [8.825, 6.593, 5.606], [4.25, 2.576, 2.282], [6.804, 4.589, 4.518], [10.246, 12.249, 6.112], [5.279, 9.319, 11.041], [1.119, 7.171, 13.692], [13.182, 5.27, 11.684], [11.594, 8.478, 11.025], [11.102, 8.18, 6.619], [8.832, 7.45, 13.362], [7.811, 0.511, 9.948], [8.996, 4.573, 11.119], [10.46, 3.752, 2.718], [7.357, 3.926, 0.64], [3.87, 1.709, 13.985], [0.041, 6.175, 3.375], [2.862, 11.086, 14.247], [4.268, 13.347, 9.599], [11.048, 1.803, 13.395], [1.999, 5.935, 9.087], [12.286, 14.05, 2.537], [1.974, 14.067, 2.598], [2.734, 9.863, 8.429], [11.8, 14.246, 7.278], [14.068, 2.334, 5.314], [6.373, 7.877, 2.713], [14.099, 11.735, 10.18], [10.979, 11.961, 13.686], [9.706, 4.007, 7.507], [8.004, 0.19, 12.899], [5.723, 12.962, 13.342], [7.343, 10.439, 5.053]]}}, "run_times": ["a learned potential's quench at 0.5 K/ps in LAMMPS, 4 melts to a run, 4 runs (400 atoms): 3,941 to 5,256 s each on 4 vCPUs (AMD EPYC, Intel Xeon).", "a learned potential's quench of 6 small cells in LAMMPS (82 atoms): 263 s on 4 vCPUs (AMD EPYC).", "r²SCAN-D3 relaxation, 6 runs (78 to 83 atoms): 238 to 912 s each on 16 vCPUs (AMD EPYC, Intel Xeon).", "r²SCAN-D3 single point, 6 runs (78 to 83 atoms): 11 to 34 s each on 16 vCPUs (AMD EPYC, Intel Xeon).", "HSE06 single point, 6 runs (78 to 83 atoms): 42 to 105 s each on 16 vCPUs (AMD EPYC, Intel Xeon)."]}